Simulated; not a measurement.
{"material": "amorphous La₅₂Si₄₈ oxide", "family": "silicate, aluminate and oxynitride glasses", "design": {"Al": 0, "Mg": 0, "Sr": 0, "La": 52, "Y": 0, "Sc": 0, "Ta": 0, "Ti": 0, "nitrogen": 0}, "nominal_atomic_percent": {"La": 18.98, "Si": 17.52, "O": 63.5}, "method": "One small cell of this glass, which a learned potential quenched from the melt. r²SCAN in the DFT code relaxed the atoms without spin, in a cell whose volume the potential had set, and HSE06 was run on the result. A gap lies between a cell's highest filled and lowest empty levels at Γ, so tail and defect states count. The formation energy is from the elements' crystals and O₂ and N₂ molecules, with no correction. The quench is many orders of magnitude faster than any real melt's, and the glass has no hydrogen or pores, so a deposited film may be denser or lighter. This composition may crystallise or unmix when it is really melted.", "check_against_measurements": "None of these values has been checked against measurements.", "atoms_in_the_cell": {"La": 16, "O": 52, "Si": 14}, "shows_crystalline_order": false, "formation_energy_ev_per_atom": -3.381, "r2scan_gap_ev": 4.495, "hse06_gap_ev": 5.616, "relaxation": {"converged": true, "steps": 13, "energy_change_ev": -0.167, "largest_force_left_ev_per_angstrom": 0.017}, "structure_from_the_learned_potential": {"cubic_cell_side_angstrom": 10.693, "positions_angstrom": {"La": [[8.37, 10.14, 0.848], [1.214, 1.028, 0.316], [1.076, 4.746, 8.995], [3.374, 7.885, 8.178], [3.725, 9.765, 4.859], [2.427, 2.484, 4.569], [5.789, 5.617, 4.148], [0.552, 0.27, 6.966], [8.335, 3.729, 0.123], [8.757, 2.112, 3.665], [6.109, 6.785, 0.353], [4.325, 1.198, 8.187], [7.033, 9.217, 7.571], [9.387, 6.444, 2.799], [5.491, 1.462, 2.096], [2.661, 6.884, 1.483]], "O": [[4.76, 6.285, 2.232], [9.658, 0.815, 9.994], [4.896, 3.208, 0.643], [9.715, 3.879, 2.474], [10.182, 8.207, 8.618], [7.886, 7.908, 9.798], [4.093, 1.052, 3.876], [1.622, 7.343, 9.817], [0.611, 8.562, 3.584], [8.15, 5.862, 4.856], [0.219, 3.449, 0.194], [0.111, 2.767, 7.758], [1.472, 9.911, 9.013], [7.323, 0.234, 3.538], [6.833, 5.044, 9.565], [7.739, 1.879, 1.498], [4.178, 7.103, 5.495], [1.565, 2.829, 2.324], [3.608, 0.26, 0.541], [7.167, 0.114, 9.392], [2.727, 1.126, 6.608], [8.053, 2.586, 8.868], [8.885, 0.267, 7.487], [10.387, 0.324, 2.339], [8.367, 6.862, 7.433], [5.936, 1.861, 6.719], [2.416, 5.844, 7.124], [4.661, 3.868, 8.745], [9.657, 5.751, 9.578], [4.129, 8.312, 10.644], [7.636, 5.729, 1.694], [9.54, 10.183, 4.655], [1.689, 8.738, 6.096], [5.25, 6.542, 8.346], [5.866, 9.799, 1.292], [8.402, 2.929, 6.156], [1.776, 6.493, 4.608], [0.014, 2.67, 5.181], [0.042, 9.083, 0.453], [4.725, 9.67, 7.329], [2.729, 2.578, 9.732], [3.511, 9.04, 2.423], [0.826, 5.502, 1.881], [3.082, 5.086, 10.496], [7.182, 8.901, 5.296], [10.003, 4.956, 6.612], [6.348, 4.53, 6.843], [3.612, 4.592, 4.966], [1.377, 0.192, 4.439], [6.561, 3.296, 4.468], [10.128, 7.326, 5.502], [8.384, 8.609, 2.858]], "Si": [[0.505, 3.905, 1.748], [9.972, 3.304, 6.492], [8.02, 9.588, 4.122], [3.011, 5.956, 5.613], [8.452, 1.04, 8.874], [0.179, 10.189, 3.633], [9.087, 6.218, 6.101], [0.913, 7.804, 5.045], [0.646, 8.661, 9.724], [4.266, 9.547, 1.047], [3.853, 3.681, 10.221], [6.747, 3.086, 6.097], [9.023, 7.086, 8.971], [5.793, 5.008, 8.329]]}}, "structure_relaxed_by_dft": {"cubic_cell_side_angstrom": 10.693, "positions_angstrom": {"La": [[8.211, 10.161, 0.909], [1.224, 0.975, 0.385], [1.09, 4.771, 8.987], [3.415, 7.833, 8.078], [3.75, 9.864, 4.845], [2.401, 2.541, 4.564], [5.779, 5.665, 4.058], [0.56, 0.229, 6.916], [8.357, 3.654, 0.067], [8.749, 2.114, 3.663], [5.923, 6.612, 0.373], [4.325, 1.22, 8.182], [7.029, 9.173, 7.606], [9.313, 6.372, 2.833], [5.432, 1.556, 2.051], [2.506, 7.066, 1.462]], "O": [[4.585, 6.33, 2.258], [9.679, 0.679, 10.039], [4.907, 3.298, 0.595], [9.658, 3.879, 2.399], [10.061, 8.366, 8.954], [7.784, 7.831, 9.968], [4.051, 1.143, 3.838], [1.619, 7.25, 9.577], [0.576, 8.536, 3.596], [8.188, 5.914, 4.953], [0.203, 3.431, 0.16], [0.116, 2.704, 7.737], [1.554, 9.863, 8.859], [7.323, 0.206, 3.496], [6.858, 4.985, 9.546], [7.703, 1.86, 1.465], [4.172, 7.108, 5.501], [1.492, 2.814, 2.314], [3.611, 0.314, 0.479], [7.193, 0.061, 9.383], [2.747, 1.104, 6.553], [8.118, 2.491, 8.863], [8.924, 0.199, 7.489], [10.33, 0.255, 2.318], [8.449, 6.912, 7.558], [5.926, 1.87, 6.691], [2.412, 5.781, 7.05], [4.674, 3.87, 8.681], [9.675, 5.794, 9.728], [4.112, 8.338, 10.645], [7.404, 5.71, 1.957], [9.528, 10.191, 4.676], [1.749, 8.731, 6.056], [5.309, 6.522, 8.315], [5.838, 9.91, 1.261], [8.395, 2.874, 6.142], [1.786, 6.486, 4.555], [10.688, 2.74, 5.159], [0.732, 9.083, 0.559], [4.75, 9.682, 7.331], [2.724, 2.651, 9.712], [3.528, 9.137, 2.415], [0.797, 5.495, 1.836], [3.153, 5.189, 10.422], [7.171, 8.924, 5.317], [9.969, 4.926, 6.728], [6.387, 4.525, 6.816], [3.624, 4.603, 4.88], [1.348, 0.202, 4.398], [6.559, 3.293, 4.442], [10.209, 7.31, 5.639], [8.39, 8.578, 2.896]], "Si": [[0.466, 3.908, 1.707], [9.953, 3.281, 6.507], [8.011, 9.582, 4.133], [3.028, 5.944, 5.555], [8.511, 0.944, 8.886], [0.144, 10.162, 3.628], [9.119, 6.232, 6.216], [0.94, 7.785, 5.042], [0.803, 8.663, 9.705], [4.254, 9.599, 1.011], [3.855, 3.751, 10.164], [6.744, 3.083, 6.067], [8.997, 7.123, 9.155], [5.839, 4.986, 8.297]]}}, "run_times": ["a learned potential's quench at 7 K/ps in LAMMPS, 4 melts to a run, 4 runs (400 atoms): 2,274 to 2,333 s each on 4 vCPUs (Intel Xeon).", "a learned potential's quench of 6 small cells in LAMMPS (82 atoms): 184 s on 4 vCPUs (AMD EPYC).", "r²SCAN relaxation, 6 runs (77 to 82 atoms): 36 to 179 s each on 16 vCPUs (AMD EPYC, Intel Xeon).", "r²SCAN single point, 6 runs (77 to 82 atoms): 8 to 16 s each on 16 vCPUs (AMD EPYC, Intel Xeon).", "HSE06 single point, 6 runs (77 to 82 atoms): 20 to 63 s each on 16 vCPUs (AMD EPYC, Intel Xeon)."]}